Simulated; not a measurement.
{"series": "Adsorption of the compounds MCp2 on aminated monoclinic HfO₂(001), with 3.8 bridging NH₂ and 3.8 bridging OH per nm²", "what_changes": "the central atom M", "about": "These values are gathered from the members' own records, and the series may have further members that aren't given here. A pair of members is compared in the methods that have both. The methods disagree on it if two put it in opposite orders, each by more than any stated margin, and it's otherwise too close to tell if one is within that margin. Signs are counted likewise. A percentage is null where the mean size is within the margin. Agreement between methods doesn't show that they're right.", "quantities": [{"quantity": "adsorption energy, in eV", "methods_and_checks": ["Plane-wave PAW DFT, with one adsorbate in a periodic slab's cell. A learned potential proposed the poses, r²SCAN+rVV10 relaxed the best, and the other functionals took its lowest structure, which they relaxed again on metals and left as it was elsewhere, so another form may be lower in them. Each value is for the lowest structure found in which the adsorbate stays whole, counted from the clean slab and the free adsorbate, and is negative for binding. A member that reacted in every start, or in effect in its lowest structure, is missing. Reactions weren't searched for and no barrier was calculated, so a member with no remark on a lower product may be only metastable too. Members can also differ in their cell, as each one's coverage shows, and unlike surfaces in their slab's thickness and in how fully they're ended."], "members": [{"member": "MgCp2", "note": "0.9 per nm²; Mg bonded to the surface's O at 2.00 Å, with 3 Mg–C bonds much stretched; counted from a metastable form of the clean slab; its class is unchecked against measurements; its own record has a doubt", "r²SCAN+rVV10": -1.04, "rev-vdW-DF2": -0.75, "RPBE-D3": -0.99, "HSE06-D3": -1.25, "ωB97M-V": -1.17}, {"member": "CoCp2", "note": "0.9 per nm²; H partly bonded to the surface's Hf at 2.74 Å; counted from a metastable form of the clean slab; its class is unchecked against measurements", "r²SCAN+rVV10": -0.68, "rev-vdW-DF2": -0.52, "RPBE-D3": -0.64, "HSE06-D3": -0.78, "ωB97M-V": -0.74}, {"member": "RuCp2", "note": "0.9 per nm²; no bond to the surface; counted from a metastable form of the clean slab; its class is unchecked against measurements", "r²SCAN+rVV10": -0.7, "rev-vdW-DF2": -0.53, "RPBE-D3": -0.7, "HSE06-D3": -0.84, "ωB97M-V": -0.78}], "agreement": {"margin": 0.05, "all methods": {"on_each_member's_sign": {"agree": 3, "disagree": 0}, "on_each_pair's_order": {"agree": 2, "disagree": 0, "too_close_to_tell": 1}}, "rev-vdW-DF2 against r²SCAN+rVV10": {"on_each_member's_sign": {"agree": 3, "disagree": 0}, "on_each_pair's_order": {"agree": 2, "disagree": 0, "too_close_to_tell": 1}, "mean_difference": 0.207, "mean_absolute_difference_as_percent_of_the_mean_size": 25.6, "mean_absolute_difference_in_changes_between_members_as_percent_of_their_mean_size": 36.1}, "RPBE-D3 against r²SCAN+rVV10": {"on_each_member's_sign": {"agree": 3, "disagree": 0}, "on_each_pair's_order": {"agree": 2, "disagree": 0, "too_close_to_tell": 1}, "mean_difference": 0.03, "mean_absolute_difference_as_percent_of_the_mean_size": 3.7, "mean_absolute_difference_in_changes_between_members_as_percent_of_their_mean_size": 13.9}, "HSE06-D3 against r²SCAN+rVV10": {"on_each_member's_sign": {"agree": 3, "disagree": 0}, "on_each_pair's_order": {"agree": 2, "disagree": 0, "too_close_to_tell": 1}, "mean_difference": -0.15, "mean_absolute_difference_as_percent_of_the_mean_size": 18.6, "mean_absolute_difference_in_changes_between_members_as_percent_of_their_mean_size": 30.6}, "ωB97M-V against r²SCAN+rVV10": {"on_each_member's_sign": {"agree": 3, "disagree": 0}, "on_each_pair's_order": {"agree": 2, "disagree": 0, "too_close_to_tell": 1}, "mean_difference": -0.09, "mean_absolute_difference_as_percent_of_the_mean_size": 11.2, "mean_absolute_difference_in_changes_between_members_as_percent_of_their_mean_size": 19.4}}}]}